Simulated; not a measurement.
{"series": "Local modes of an interstitial H paired with another defect, in quartz-type GeO₂", "what_changes": "the partner, with the pair's charge", "about": "These values are gathered from the members' own records, and the series may have further members that aren't given here. A pair of members is compared in the methods that have both. The methods disagree on it if two put it in opposite orders, each by more than any stated margin, and it's otherwise too close to tell if one is within that margin. Signs are counted likewise. A percentage is null where the mean size is within the margin. Agreement between methods doesn't show that they're right.", "quantities": [{"quantity": "the harmonic wavenumber of the highest local vibrational mode of the defect's light atoms and their neighbours, in cm⁻¹", "methods_and_checks": ["Plane-wave PAW DFT in VASP, by finite displacements, in cells of 64 to 224 sites. Each method relaxes the defect itself, on one fixed lattice. A mode counts as local only outside the host's phonon bands, so a defect with none may still vibrate faster than one whose mode lies in a gap between them. Another method's value is for the mode that is highest in r²SCAN, though it may not be that method's own highest. It's r²SCAN's value times their ratio, which may be from a smaller cell or fewer k-points. A small v is a vacancy. For modes of H, r²SCAN passed a check against 43 measured lines, mostly stretches, in Si, Ge, III–V and II–VI compounds and oxides. Taking the anharmonic fundamental where one is given, it was 3.3% off on average and 12% at worst, and its changes between defects in one host were 15% off, with the right sign in all 61 that were over 3%. Ten of those stretches have only a harmonic value, which was 5% too high on average. With the same anharmonic shifts, HSE06 was about 4% off (mostly too high), PBEsol 6% (mostly too low) and RPBE 3%."], "members": [{"member": "v_Ge–H_i(-1)", "note": "In r²SCAN it lies 185% above the host's phonon bands. The light atom with the largest share is H (93%), which is nearest to O at 1.02 Å.", "r²SCAN": 2812.0, "HSE06": 2802.0, "PBEsol": 2257.0, "RPBE": 2782.0}, {"member": "v_Ge–H_i(-3)", "note": "In r²SCAN it lies 127% above the host's phonon bands. The light atom with the largest share is H (91%), which is nearest to O at 1.05 Å.", "r²SCAN": 2237.0, "HSE06": 2300.0, "PBEsol": 1502.0, "RPBE": 2086.0}, {"member": "v_Ge–H_i(0)", "note": "In r²SCAN it lies 272% above the host's phonon bands. The light atom with the largest share is H (94%), which is nearest to O at 0.97 Å.", "r²SCAN": 3661.0, "HSE06": 3733.0}, {"member": "v_O–H_i(+1)", "note": "In r²SCAN it lies 226% above the host's phonon bands. The light atom with the largest share is H (94%), which is nearest to O at 1.00 Å.", "r²SCAN": 3210.0, "HSE06": 3299.0, "PBEsol": 2861.0, "RPBE": 3157.0}, {"member": "v_O–H_i(-1)", "note": "In r²SCAN it lies 274% above the host's phonon bands. The light atom with the largest share is H (94%), which is nearest to O at 0.97 Å. Its form may be metastable in r²SCAN.", "r²SCAN": 3681.0, "HSE06": 3762.0, "PBEsol": 3518.0, "RPBE": 3596.0}, {"member": "H_i–H_i(0)", "note": "In r²SCAN it lies 350% above the host's phonon bands. The light atom with the largest share is H (50%), which is nearest to H at 0.74 Å.", "r²SCAN": 4437.0, "HSE06": 4461.0, "PBEsol": 4175.0, "RPBE": 4413.0}, {"member": "N_O–H_i(+1)", "note": "In r²SCAN it lies 230% above the host's phonon bands. The light atom with the largest share is H (93%), which is nearest to N at 1.04 Å.", "r²SCAN": 3250.0, "HSE06": 3285.0, "PBEsol": 3065.0, "RPBE": 3228.0}, {"member": "N_O–H_i(0)", "note": "In r²SCAN it lies 247% above the host's phonon bands. The light atom with the largest share is H (94%), which is nearest to N at 1.02 Å.", "r²SCAN": 3417.0, "HSE06": 3481.0, "PBEsol": 3270.0, "RPBE": 3353.0}, {"member": "F_O–H_i(0)", "note": "In r²SCAN it lies 138% above the host's phonon bands. The light atom with the largest share is H (99%), which is nearest to Ge at 1.49 Å.", "r²SCAN": 2345.0, "HSE06": 2359.0, "PBEsol": 2251.0, "RPBE": 2294.0}, {"member": "Al_Ge–H_i(0)", "note": "In r²SCAN it lies 249% above the host's phonon bands. The light atom with the largest share is H (94%), which is nearest to O at 0.98 Å.", "r²SCAN": 3440.0, "HSE06": 3527.0, "PBEsol": 3178.0, "RPBE": 3375.0}, {"member": "Y_Ge–H_i(0)", "note": "In r²SCAN it lies 249% above the host's phonon bands. The light atom with the largest share is H (94%), which is nearest to O at 0.98 Å.", "r²SCAN": 3439.0, "HSE06": 3524.0, "PBEsol": 3144.0, "RPBE": 3364.0}, {"member": "Hf_Ge–H_i(+1)", "note": "In r²SCAN it lies 190% above the host's phonon bands. The light atom with the largest share is H (93%), which is nearest to O at 1.01 Å.", "r²SCAN": 2856.0, "HSE06": 2970.0, "PBEsol": 2404.0, "RPBE": 2717.0}], "agreement": {"margin": 10.0, "all methods": {"on_each_member's_sign": {"agree": 12, "disagree": 0}, "on_each_pair's_order": {"agree": 60, "disagree": 4, "too_close_to_tell": 2}}, "HSE06 against r²SCAN": {"on_each_member's_sign": {"agree": 12, "disagree": 0}, "on_each_pair's_order": {"agree": 64, "disagree": 1, "too_close_to_tell": 1}, "mean_difference": 59.8, "mean_absolute_difference_as_percent_of_the_mean_size": 1.9, "mean_absolute_difference_in_changes_between_members_as_percent_of_their_mean_size": 6.1}, "PBEsol against r²SCAN": {"on_each_member's_sign": {"agree": 11, "disagree": 0}, "on_each_pair's_order": {"agree": 51, "disagree": 2, "too_close_to_tell": 2}, "mean_difference": -318.0, "mean_absolute_difference_as_percent_of_the_mean_size": 10.0, "mean_absolute_difference_in_changes_between_members_as_percent_of_their_mean_size": 30.9}, "RPBE against r²SCAN": {"on_each_member's_sign": {"agree": 11, "disagree": 0}, "on_each_pair's_order": {"agree": 53, "disagree": 1, "too_close_to_tell": 1}, "mean_difference": -69.0, "mean_absolute_difference_as_percent_of_the_mean_size": 2.2, "mean_absolute_difference_in_changes_between_members_as_percent_of_their_mean_size": 6.8}}}]}